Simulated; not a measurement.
{"material": "P6₃/mmc Ti(10-10) on Fdd2 PdF₄(100)", "family": "metals on semiconductors and insulators", "design": {"substrate": "PdF4", "film": "Ti", "fit": 1}, "method": "Our DFT code. r²SCAN+rVV10 with PAW at 480 eV and a dipole correction, on two stoichiometric slabs that meet at one interface, in vacuum. A metal's slab is about 12 Å thick, and another's about 18 to 22 Å, or less in the densest crystals. The learned potential PET-MAD, with D3, thins the strained film, relaxes each slab's far face, and searches the placings of a few stored endings. It moves a magnetic metal, and some other magnets, only as a whole, and those thin as a usual metal does. For up to three pairs of endings, DFT then relaxes up to 6 Å on each side of the interface, with the rest of the film rigid, and the same atoms of each slab alone. The values are those of the pair with the highest work of separation less the cost of its two cuts, which is the potential's less what the bare slabs gain in DFT. Band edges are the unstrained bulk crystals' in HSE06, plus spin–orbit shifts from r²SCAN in VASP where an element is as heavy as Cu (in a magnet, only with Se, Br, Te or I). They are lined up by the atoms' potentials in each slab's middle, and followed to the interface along any field there. Where a metal's carriers enter r²SCAN's own bands, they are read just behind the relaxed atoms. The crystals were relaxed once beforehand in VASP's r²SCAN+rVV10, and PET-MAD ranked their faces.", "check_against_measurements": {"summary": "The barriers were compared with published measurements on 249 pairs, whatever face was measured and with a pair's two barriers related by its measured gap, and were 0.45 eV off for electrons and 0.53 for holes (root mean square), with the largest misses on wide gaps. Their differences between two substrates under one metal beat predicting none, though for electrons only narrowly without the gaps of over 5 eV, but those between two metals on one substrate didn't: they were 0.44 eV off against 0.38, though 70% of those measured at 0.2 eV or more had the right sign. The works were compared with those of 62 pairs, mostly from liquid drops on ceramics or glass and then raised by 28% (the median by which the solid metals' calculated surface energies exceed their liquids' measured surface tensions), and were 0.76 J/m² too high on average, most of all on nitrides, SiC and diamond, and their differences were worse than predicting none (1.04 against 0.54 J/m²). The dipole is unchecked. Where two metals' barriers were calculated to differ by 0.65 eV or more, the measured difference was typically a third of that, so a ranking of metals is the calculation's, and may not hold in real contacts. The 25 electron barriers that were calculated at 0.6 eV or less, with 1.5 eV or more for holes, were 0.5 eV too low on average. About a fifth of the library was added after this comparison: most of its magnets, ordered alloys and semimetals, every crystal of over 24 atoms, and those with Pr, Nd or a noble gas. Eleven electron barriers with those metals, seven of them Cr's, were then 0.77 eV off, or 0.43 without Cr on BN, which was 2.2 eV too low. Three more were stopped unfinished.", "properties": {"electron barrier": {"bar": "missed, with an error in a change of substrate of 0.63 eV, against a bar of 0.40 and 1.31 for predicting no change", "least_change_taken_as_resolved": "0.65 eV"}, "hole barrier": {"bar": "missed, with an error in a change of substrate of 0.80 eV, against a bar of 0.40 and 1.71 for predicting no change", "least_change_taken_as_resolved": "0.8 eV"}}, "failed": {"a barrier's change between two metals on one substrate": "an error of 0.44 eV, against a bar of 0.40 and 0.38 for predicting no change", "work of separation": "an error in a change of 1.04 J/m², against a bar of 0.45 and 0.54 for predicting no change"}}, "known_limit": "Against measurements of liquid metals on crystals with a gap, this method's works of separation did worse than predicting no change. They are those of ideal, clean faces, and can be many times the measured ones, above all on diamond, SiC and nitrides.", "no_result": "In the learned potential PET-MAD the two crystals' atoms mix at once, so the search found no abrupt interface.", "run_times": ["r²SCAN+rVV10 potentials and edges of a bulk crystal in our DFT code (10 atoms): 9 s on 16 vCPUs (AMD EPYC).", "HSE06 band edges of a bulk crystal in our DFT code (10 atoms): 19 s on 16 vCPUs (Intel Xeon)."]}